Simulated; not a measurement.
{"formula": "SnV3S6", "space_group": "P6_3/mcm", "property": "effective masses", "method": {"name": "r²SCAN without spin–orbit coupling or phonons, as the bare bands' conductivity masses, averaged over each edge's carriers at 300 K", "program": "The DFT code and BoltzTraP2 26.3.1", "known_error": "Our tests don't cover masses that fail their checks, or that are from a gap under 0.1 eV."}, "notes": ["The remaining notes are on the crystal's structure and ground state.", "r²SCAN can choose the wrong magnetic order, or give one to a crystal that really has none."], "caution": "Some of these results are doubtful; see the notes after them.", "values": {"electron_mass_mₑ": null, "hole_mass_mₑ": null}, "structure": {"cell": {"a": 5.64, "c": 14.331}, "sites": [["Sn", "2b", 0, 0, 0], ["V", "2a", 0, 0, 0.25], ["V", "4c", "1/3", "2/3", 0.25], ["S", "12k", 0.3325, 0, 0.1485]], "relaxed_in": "r²SCAN", "starting_structure": "a guess, made by putting other elements into another crystal's structure, and relaxing or resizing it with learned potentials"}, "ground_state": {"method": "r²SCAN", "program": "dft", "energy_above_hull_meV_per_atom": 75, "magnetic_order": "antiferromagnetic"}, "notes_on_the_results": {"notes": ["Carrier masses, by BoltzTraP2 on the DFT code's bands in r²SCAN without spin–orbit coupling, whose gap is 0.09 eV. They are averaged over the carriers in all of a band edge's valleys at 300 K, with one relaxation time, and over magnetic domains. The figures in these notes are only a guide, and aren't given as values.", "Electrons: 2.03 mₑ in the ab plane and 10.5 along c, with a harmonic mean of 2.78. Their density-of-states mass, with all bands and valleys, is 4.69 mₑ. Two bands of one spin meet at the edge, to within 5 meV.", "Holes: 1.27 mₑ in the ab plane and 7.88 along c, with a harmonic mean of 1.76. Their density-of-states mass, with all bands and valleys, is 2.66 mₑ. At the edge's own wavevector, the next band of its spin lies 0.02 eV lower. Among the states within 0.1 eV of the edge, that vertical distance falls to zero.", "The magnetic cell is twice as large as the crystal's primitive cell. That folds the bands, so the next band can be the same one, brought from another wavevector.", "With a gap under 0.1 eV the masses are unsure, since a slight error in the levels could close it, or change a light mass greatly.", "The remaining notes are on the crystal's structure and ground state.", "In its magnetic order, a distortion shifts atoms by up to 0.02 Å, which is averaged out in the structure that is given.", "Calculated moments can open a gap as narrow as this crystal's in one that is really a metal, as r²SCAN's do in TaSe₂, though a real gap may also be wider."]}, "run_times": {"this_property": ["r²SCAN single point with band energies, 9 runs (40 atoms, 200 k-points, spin-polarised): from 80 s (bands at 1 k-point) to 5.2 min (bands at 160 k-points) on 16 vCPUs (AMD EPYC), summing to 28 min.", "BoltzTraP2, band interpolation and Boltzmann transport (40 atoms, 18 bands, 431 irreducible k-points): 7 s on 4 vCPUs (AMD EPYC).", "Together these used 7.6 vCPU-hours."]}}